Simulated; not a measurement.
{"material": "amorphous Si₆₁Al₃₉ oxide", "family": "silicate, aluminate and oxynitride glasses", "design": {"Al": 39, "Mg": 0, "Sr": 0, "La": 0, "Y": 0, "Sc": 0, "Ta": 0, "Ti": 0, "nitrogen": 0}, "nominal_atomic_percent": {"Si": 21.75, "Al": 13.9, "O": 64.35}, "method": "One small cell of this glass, which a learned potential quenched from the melt. r²SCAN in the DFT code relaxed the atoms without spin, in a cell whose volume the potential had set, and HSE06 was run on the result. A gap lies between a cell's highest filled and lowest empty levels at Γ, so tail and defect states count. The formation energy is from the elements' crystals and O₂ and N₂ molecules, with no correction. The quench is many orders of magnitude faster than any real melt's, and the glass has no hydrogen or pores, so a deposited film may be denser or lighter. This composition may crystallise or unmix when it is really melted.", "check_against_measurements": "None of these values has been checked against measurements.", "atoms_in_the_cell": {"Al": 10, "O": 51, "Si": 18}, "shows_crystalline_order": false, "formation_energy_ev_per_atom": -2.932, "r2scan_gap_ev": 4.73, "hse06_gap_ev": 5.849, "relaxation": {"converged": true, "steps": 8, "energy_change_ev": -0.133, "largest_force_left_ev_per_angstrom": 0.043}, "structure_from_the_learned_potential": {"cubic_cell_side_angstrom": 10.377, "positions_angstrom": {"Al": [[6.094, 4.421, 7.851], [0.785, 5.669, 5.0], [6.898, 9.052, 9.157], [2.479, 3.821, 0.024], [0.166, 10.12, 6.098], [1.811, 7.949, 6.911], [4.839, 5.82, 1.358], [8.705, 0.59, 8.516], [4.932, 6.925, 7.093], [7.681, 4.492, 1.643]], "O": [[4.405, 6.977, 5.475], [9.844, 9.275, 4.479], [2.411, 5.528, 4.558], [8.956, 0.476, 6.709], [8.178, 2.468, 5.023], [6.919, 0.437, 8.881], [8.192, 4.564, 3.277], [6.473, 1.251, 6.694], [5.842, 2.772, 9.367], [4.063, 6.845, 0.181], [9.287, 2.07, 9.106], [6.56, 8.526, 0.375], [2.477, 3.277, 6.15], [3.266, 7.416, 7.934], [2.621, 2.266, 9.652], [8.738, 9.188, 9.049], [5.054, 3.079, 7.225], [10.081, 4.34, 5.104], [0.327, 7.152, 9.184], [1.849, 8.516, 5.213], [8.647, 4.224, 0.251], [2.748, 10.096, 0.298], [4.577, 1.471, 0.797], [4.829, 5.617, 8.396], [6.451, 3.268, 1.591], [2.342, 5.203, 9.35], [0.229, 6.911, 3.872], [0.281, 9.319, 0.342], [9.885, 2.637, 3.048], [8.871, 7.387, 0.611], [2.056, 2.473, 3.549], [6.41, 8.035, 7.715], [7.763, 8.289, 2.824], [4.25, 4.159, 0.683], [8.783, 6.669, 7.637], [0.942, 1.053, 1.664], [0.861, 6.363, 6.745], [6.479, 5.813, 6.668], [3.909, 1.678, 5.168], [7.699, 3.954, 8.153], [0.714, 9.194, 7.43], [1.143, 0.987, 5.495], [4.696, 4.374, 5.029], [7.846, 7.804, 5.436], [1.509, 9.035, 2.603], [7.496, 10.286, 4.613], [4.417, 0.66, 8.635], [6.695, 6.099, 1.407], [1.377, 3.672, 1.337], [4.454, 6.052, 2.98], [10.181, 4.553, 8.523]], "Si": [[1.423, 9.967, 1.251], [10.245, 6.071, 8.044], [8.929, 3.664, 9.156], [7.441, 7.606, 1.358], [0.871, 8.365, 3.937], [2.261, 2.009, 5.066], [9.073, 3.55, 4.142], [5.742, 1.529, 8.179], [9.786, 8.24, 9.953], [3.498, 6.274, 9.184], [5.331, 2.873, 0.56], [3.517, 0.989, 9.991], [7.495, 7.059, 6.804], [7.729, 1.099, 5.708], [8.193, 8.87, 4.269], [0.959, 2.519, 2.357], [3.974, 5.771, 4.47], [4.112, 3.147, 5.89]]}}, "structure_relaxed_by_dft": {"cubic_cell_side_angstrom": 10.377, "positions_angstrom": {"Al": [[6.086, 4.47, 7.704], [0.781, 5.641, 4.99], [6.907, 9.057, 9.164], [2.479, 3.78, 10.376], [0.253, 10.075, 6.055], [1.784, 7.973, 6.955], [4.847, 5.763, 1.385], [8.754, 0.561, 8.478], [4.919, 6.967, 7.083], [7.694, 4.472, 1.641]], "O": [[4.306, 7.028, 5.495], [9.821, 9.301, 4.399], [2.396, 5.545, 4.507], [8.98, 0.438, 6.672], [8.19, 2.474, 5.016], [6.972, 0.415, 8.862], [8.218, 4.579, 3.27], [6.496, 1.291, 6.709], [5.924, 2.682, 9.438], [4.086, 6.798, 0.199], [9.262, 2.079, 9.048], [6.547, 8.513, 0.367], [2.432, 3.3, 6.187], [3.261, 7.431, 7.972], [2.653, 2.216, 9.648], [8.753, 9.174, 9.08], [5.012, 3.055, 7.304], [10.098, 4.301, 5.097], [0.303, 7.123, 9.19], [1.7, 8.623, 5.267], [8.614, 4.219, 0.209], [2.791, 10.047, 0.308], [4.577, 1.448, 0.853], [4.85, 5.637, 8.351], [6.435, 3.284, 1.641], [2.372, 5.169, 9.315], [0.199, 6.897, 3.892], [0.327, 9.313, 0.334], [9.869, 2.626, 2.999], [8.884, 7.408, 0.652], [2.039, 2.599, 3.57], [6.417, 8.046, 7.711], [7.717, 8.297, 2.818], [4.258, 4.129, 0.649], [8.774, 6.674, 7.608], [1.037, 1.03, 1.713], [0.861, 6.383, 6.75], [6.468, 5.876, 6.577], [3.867, 1.719, 5.192], [7.661, 3.982, 8.091], [0.731, 9.246, 7.495], [1.114, 1.029, 5.465], [4.661, 4.421, 5.189], [7.866, 7.863, 5.427], [1.526, 8.976, 2.6], [7.461, 10.32, 4.59], [4.463, 0.609, 8.668], [6.712, 6.09, 1.396], [1.35, 3.647, 1.288], [4.521, 5.975, 3.026], [10.135, 4.545, 8.473]], "Si": [[1.475, 9.943, 1.272], [10.232, 6.065, 8.027], [8.881, 3.662, 9.107], [7.429, 7.6, 1.354], [0.83, 8.349, 3.923], [2.223, 2.069, 5.075], [9.089, 3.533, 4.113], [5.775, 1.525, 8.218], [9.808, 8.233, 9.98], [3.522, 6.251, 9.188], [5.349, 2.844, 0.595], [3.556, 0.958, 10.029], [7.502, 7.091, 6.772], [7.747, 1.104, 5.705], [8.178, 8.915, 4.237], [0.971, 2.521, 2.356], [3.96, 5.774, 4.504], [4.058, 3.151, 5.971]]}}, "run_times": ["a learned potential's quench at 7 K/ps in LAMMPS, 4 melts to a run, 4 runs (401 atoms): 2,753 to 4,219 s each on 4 vCPUs (AMD EPYC, Intel Xeon).", "a learned potential's quench of 6 small cells in LAMMPS (84 atoms): 186 s on 4 vCPUs (Intel Xeon).", "r²SCAN relaxation, 6 runs (76 to 84 atoms): 15 to 30 s each on 16 vCPUs (AMD EPYC, Intel Xeon).", "r²SCAN single point, 6 runs (76 to 84 atoms): 5 to 10 s each on 16 vCPUs (AMD EPYC, Intel Xeon).", "HSE06 single point, 6 runs (76 to 84 atoms): 11 to 61 s each on 16 vCPUs (AMD EPYC, Intel Xeon)."]}